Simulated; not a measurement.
{"material": "Fm-3m Rh(111) on Cm B₄C(010)", "family": "metals on semiconductors and insulators", "design": {"substrate": "B4C", "film": "Rh", "fit": 1}, "method": "One abrupt interface between two stoichiometric slabs in vacuum, at 0 K, with the film strained to the substrate. Indices are on the axes of each space group's standard setting. Each crystal was relaxed beforehand in r²SCAN+rVV10 in VASP. The learned potential PET-MAD ranked its faces and endings, and with D3 chose the arrangement, and but for magnetic metals and some other magnets set the film's thinning and inner displacements and each slab's far face, which DFT holds as they are. r²SCAN+rVV10 in our DFT code (PAW, 480 eV, dipole correction) relaxed up to 6 Å on each side of the interface, and the same atoms of each slab alone, for up to three pairs of endings. The values are those of the pair with the highest work of separation less the cost of its two cuts, which is the potential's less what the bare slabs gain in DFT. That pair's bare substrate is then looked up in a table, made once beforehand, of the slabs that this library's calculations relaxed for the same cut of that face. The lowest in the same cell and on the same k-mesh is taken, unless one on another mesh, or in a smaller cell that tiles this one, is clearly lower. Any with more paired anions is passed over. The table's slab is run as it stands, in this cell and on this k-mesh, and here it's 0.28 J/m² lower than the search's own. So the work of separation, the substrate's bare levels and the dipole are that slab's. The bare film is the search's own, and may not be its lowest. The field that carries the joined cell's band edges to the interface is still fitted with the search's own slab. Band edges are those of the unstrained bulk crystals in HSE06, plus any spin–orbit shift, lined up by the atoms' potentials in each slab's middle, and followed to the interface along any field there.", "check_against_measurements": {"summary": "The barriers were compared with published measurements on 249 pairs, whatever face was measured and with a pair's two barriers related by its measured gap, and were 0.45 eV off for electrons and 0.53 for holes (root mean square), with the largest misses on wide gaps. Their differences between two substrates under one metal beat predicting none, though for electrons only narrowly without the gaps of over 5 eV, but those between two metals on one substrate didn't: they were 0.44 eV off against 0.38, though 70% of those measured at 0.2 eV or more had the right sign. The works were compared with those of 62 pairs, mostly from liquid drops on ceramics or glass and then raised by 28% (the median by which the solid metals' calculated surface energies exceed their liquids' measured surface tensions), and were 0.76 J/m² too high on average, most of all on nitrides, SiC and diamond, and their differences were worse than predicting none (1.04 against 0.54 J/m²). The dipole is unchecked. Where two metals' barriers were calculated to differ by 0.65 eV or more, the measured difference was typically a third of that, so a ranking of metals is the calculation's, and may not hold in real contacts. The 25 electron barriers that were calculated at 0.6 eV or less, with 1.5 eV or more for holes, were 0.5 eV too low on average. About a fifth of the library was added after this comparison: most of its magnets, ordered alloys and semimetals, every crystal of over 24 atoms, and those with Pr, Nd or a noble gas. Eleven electron barriers with those metals, seven of them Cr's, were then 0.77 eV off, or 0.43 without Cr on BN, which was 2.2 eV too low. Three more were stopped unfinished.", "properties": {"electron barrier": {"bar": "missed, with an error in a change of substrate of 0.63 eV, against a bar of 0.40 and 1.31 for predicting no change", "least_change_taken_as_resolved": "0.65 eV"}, "hole barrier": {"bar": "missed, with an error in a change of substrate of 0.80 eV, against a bar of 0.40 and 1.71 for predicting no change", "least_change_taken_as_resolved": "0.8 eV"}}, "failed": {"a barrier's change between two metals on one substrate": "an error of 0.44 eV, against a bar of 0.40 and 0.38 for predicting no change", "work of separation": "an error in a change of 1.04 J/m², against a bar of 0.45 and 0.54 for predicting no change"}}, "known_limit": "Against measurements of liquid metals on crystals with a gap, this method's works of separation did worse than predicting no change. They are those of ideal, clean faces, and can be many times the measured ones, above all on diamond, SiC and nitrides.", "warnings": ["B₄C is a small ordered cell, which stands for a crystal whose mixed atoms are usually disordered. Its gap and band edges may differ from a random one's by a few tenths of an eV.", "Real boron carbide's gap is much narrower than any ordered cell's.", "Nothing tests how far the two crystals would react in time, or whether this interface could be grown. Other faces, endings or oxygen contents can give very different values."], "caution": "Some of these results are doubtful; see the notes after them.", "substrate": {"formula": "B4C", "space_group": "Cm", "lattice_lengths_A": [8.747, 5.592, 5.041], "face": "(010)", "cells_in_the_ending": 1, "outer_planes_before_relaxing": "B₂, B₂ at 0.5 Å, B₄C₃ at 1.4 Å, B₂ at 2.3 Å", "on_the_relaxed_bare_face": "each element's outermost atom lies at a depth of 0.0 Å for B and 1.2 Å for C", "hse06_gap_eV": 3.78, "r2scan_rvv10_gap_without_spin_orbit_coupling_eV": 3.19, "spin_orbit_coupling_included": false, "bare_ionisation_energy_eV": 6.37, "bare_electron_affinity_eV": 2.59}, "film": {"formula": "Rh", "space_group": "Fm-3m", "lattice_lengths_A": [3.795, 3.795, 3.795], "face": "(111)", "cells_in_the_ending": 1, "outer_planes_before_relaxing": "Rh, Rh at 2.2 Å", "note": "The lattice lengths are the unstrained crystal's, and the bare levels the strained film's.", "bare_work_function_eV": 5.25}, "fit": "19 cells of Rh(111) on 3 of B₄C(010), with [31-4] along [102], in 115.9 Å² and 384 atoms; the film is strained by +1.8% and −3.8% in the plane and +0.7% along its normal", "values": {"electron_barrier_eV": 2.27, "hole_barrier_eV": 1.52, "work_of_separation_J_per_m2": 4.17, "shortest_distance_across_A": 1.99, "interface_dipole_eV": 0.4}, "standard_errors": {"electron_barrier_eV": 0.24, "hole_barrier_eV": 0.24, "work_of_separation_J_per_m2": 0.2, "shortest_distance_across_A": 0.03, "interface_dipole_eV": 0.12}, "definitions": {"electron_barrier_eV": "The substrate's conduction edge less the Fermi level.", "hole_barrier_eV": "The Fermi level less the substrate's valence edge.", "work_of_separation_J_per_m2": "The energy to part the interface into two relaxed slabs, with the film still strained.", "shortest_distance_across_A": "The shortest distance between an atom of the substrate and one of the film.", "interface_dipole_eV": "How far joining raises the film's levels against the substrate's, from where a common vacuum level puts them.", "standard_errors": "Rough allowances for tied endings or joined cells, a field in a slab, charge in r²SCAN's bands or a semimetal's gap on the k-mesh. They aren't statistical, and leave out the method's own error."}, "search": ["the learned potential PET-MAD, with D3's dispersion, relaxed 32 placings of 2 pairs of endings, and has a work of separation of 4.64 J/m² for this one, against its own bare slabs", "B₄C ends, before relaxing and in one cell of its face, in B₂, B₂ at 0.5 Å, B₄C₃ at 1.4 Å, B₂ at 2.3 Å"], "other_endings": ["with B₄C ending in B, B₂ at 0.5 Å, B at 1.0 Å, B₄C₃ at 1.9 Å (the cut goes through a plane of B₂, and leaves it partly filled, with B), the search's own cells rank 0.33 J/m² behind in the same DFT, and that pair was taken no further", "another pair of endings ties with the first, in this ranking or in the potential's alone, so its values could have come first"], "bonding": "shortest distance across 1.99 Å (Rh–B, the film's atom first); contacts within 1.17 times their covalent radii and 0.7 Å of both atoms' shortest: Rh–B 35.4 per nm² at 1.99–2.63 Å, Rh–C 3.4 per nm² at 2.21–2.33 Å", "structure": {"cell_A": [[5.872, 7.666, 0.0], [-9.252, 7.666, 0.0], [0.0, 0.0, 43.2]], "symbols": "B B B B B B B B C C C B B B B B B B B B B B B C C C B B B B B B B B B B B B C C C B B B B B B B B B B B B C C C B B B B B B B B B B B B C C C B B B B B B B B B B B B C C C B B B B B B B B B B B B C C C B B B B B B B B B B B B C C C B B B B B B B B B B B B C C C B B B B B B B B B B B B C C C B B B B B B B B B B B B C C C B B B B B B B B B B B B C C C B B B B B B B B B B B B C C C B B B B B B B B B B B B C C C B B B B B B B B B B B B C C C B B B B B B B B B B B B C C C B B B B B B B B B B B B C C C B B B B B B B B B B B B C C C B B B B Rh Rh Rh Rh Rh Rh Rh Rh Rh Rh Rh Rh Rh Rh Rh Rh Rh Rh Rh Rh Rh Rh Rh Rh Rh Rh Rh Rh Rh Rh Rh Rh Rh Rh Rh Rh Rh Rh Rh Rh Rh Rh Rh Rh Rh Rh Rh Rh Rh Rh Rh Rh Rh Rh Rh Rh Rh Rh Rh Rh Rh Rh Rh Rh Rh Rh Rh Rh Rh Rh Rh Rh Rh Rh Rh Rh Rh Rh Rh Rh Rh Rh Rh Rh Rh Rh Rh Rh Rh Rh Rh Rh Rh Rh Rh Rh Rh Rh Rh Rh Rh Rh Rh Rh Rh Rh Rh Rh Rh Rh Rh Rh Rh Rh", "substrate_atoms": 270, "positions_from_the_learned_potential_A": [[-1.21, 12.54, 7.15], [-5.67, 5.7, 7.14], [0.2, 11.83, 7.68], [-7.07, 6.41, 7.69], [-1.31, 11.43, 8.45], [-4.58, 5.27, 8.46], [-5.52, 6.82, 8.44], [-0.91, 9.14, 8.2], [-2.15, 12.97, 8.48], [0.1, 8.23, 8.57], [-1.94, 10.05, 8.56], [-7.11, 6.59, 9.4], [0.25, 11.68, 9.4], [0.87, 8.69, 9.81], [-2.68, 9.57, 9.82], [-5.61, 5.76, 9.89], [-1.25, 12.51, 9.9], [-2.69, 7.86, 10.36], [0.87, 10.39, 10.37], [-4.21, 7.67, 11.26], [-1.67, 9.08, 11.26], [-2.64, 10.59, 11.26], [-3.04, 12.98, 11.31], [-0.03, 9.17, 11.27], [-1.96, 12.05, 11.26], [-4.94, 6.26, 11.26], [0.86, 10.4, 12.16], [-2.68, 7.86, 12.17], [-1.24, 12.52, 12.62], [-5.61, 5.76, 12.63], [-2.67, 9.59, 12.68], [0.87, 8.68, 12.7], [0.26, 11.69, 13.15], [-7.12, 6.57, 13.16], [-1.28, 11.5, 14.06], [-4.61, 5.25, 14.06], [-5.58, 6.77, 14.06], [-0.95, 9.15, 14.06], [-2.13, 13.01, 14.06], [0.14, 8.22, 14.06], [-2.02, 10.1, 14.06], [-7.12, 6.57, 14.96], [0.26, 11.69, 14.96], [0.87, 8.68, 15.42], [-2.67, 9.59, 15.43], [-5.61, 5.76, 15.48], [-1.24, 12.52, 15.49], [-2.68, 7.86, 15.94], [0.86, 10.4, 15.95], [-4.21, 7.66, 16.85], [-1.68, 9.08, 16.85], [-2.64, 10.6, 16.85], [-3.06, 12.99, 16.85], [-0.03, 9.17, 16.85], [-1.97, 12.06, 16.85], [-4.95, 6.27, 16.85], [0.86, 10.4, 17.75], [-2.68, 7.86, 17.76], [-1.24, 12.52, 18.21], [-5.61, 5.76, 18.22], [-2.67, 9.59, 18.27], [0.87, 8.68, 18.29], [0.26, 11.69, 18.74], [-7.12, 6.57, 18.75], [-1.28, 11.51, 19.67], [-4.6, 5.26, 19.67], [-5.56, 6.76, 19.68], [-0.97, 9.16, 19.62], [-2.13, 12.99, 19.68], [0.13, 8.23, 19.62], [-2.04, 10.11, 19.67], [-7.1, 6.53, 20.56], [0.26, 11.71, 20.54], [0.89, 8.66, 20.94], [-2.72, 9.64, 21.04], [-5.57, 5.73, 21.17], [-1.21, 12.51, 21.15], [-2.7, 7.86, 21.43], [0.89, 10.43, 21.43], [-4.19, 7.62, 22.53], [-1.61, 9.05, 22.26], [-2.54, 10.59, 22.63], [-3.08, 12.92, 23.01], [0.0, 9.17, 22.25], [-1.95, 12.06, 22.48], [-4.79, 6.18, 22.5], [0.85, 10.41, 23.16], [-2.39, 7.66, 23.08], [-2.07, 9.16, 23.89], [0.7, 8.77, 23.71], [3.0, 4.87, 7.15], [-4.84, 13.37, 7.14], [-4.84, 11.83, 7.68], [3.01, 6.41, 7.69], [-6.36, 11.43, 8.45], [-3.75, 12.94, 8.46], [4.56, 6.82, 8.44], [-5.95, 9.14, 8.2], [2.06, 5.3, 8.48], [-4.94, 8.23, 8.57], [-6.98, 10.05, 8.56], [2.97, 6.59, 9.4], [-4.79, 11.68, 9.4], [-4.17, 8.69, 9.81], [-7.72, 9.57, 9.82], [-4.78, 13.43, 9.89], [2.96, 4.85, 9.9], [-7.73, 7.86, 10.36], [-4.17, 10.39, 10.37], [-0.0, 0.01, 11.26], [-6.71, 9.08, 11.26], [1.57, 2.93, 11.26], [1.17, 5.32, 11.31], [-5.07, 9.17, 11.27], [2.25, 4.38, 11.26], [-4.11, 13.93, 11.26], [-4.18, 10.4, 12.16], [-7.72, 7.86, 12.17], [2.97, 4.85, 12.62], [-4.78, 13.42, 12.63], [-7.72, 9.59, 12.68], [-4.17, 8.68, 12.7], [-4.79, 11.69, 13.15], [2.97, 6.57, 13.16], [-6.32, 11.5, 14.06], [-3.78, 12.92, 14.06], [4.5, 6.77, 14.06], [-5.99, 9.15, 14.06], [2.08, 5.34, 14.06], [-4.9, 8.22, 14.06], [-7.06, 10.1, 14.06], [2.97, 6.57, 14.96], [-4.79, 11.69, 14.96], [-4.17, 8.68, 15.42], [-7.72, 9.59, 15.43], [-4.78, 13.42, 15.48], [2.97, 4.85, 15.49], [-7.72, 7.86, 15.94], [-4.18, 10.4, 15.95], [-3.38, 15.33, 16.85], [-6.72, 9.08, 16.85], [1.57, 2.94, 16.85], [1.15, 5.32, 16.85], [-5.07, 9.17, 16.85], [2.24, 4.39, 16.85], [-4.12, 13.93, 16.85], [-4.18, 10.4, 17.75], [-7.72, 7.86, 17.76], [2.97, 4.85, 18.21], [-4.78, 13.42, 18.22], [-7.72, 9.59, 18.27], [-4.17, 8.68, 18.29], [-4.79, 11.69, 18.74], [2.97, 6.57, 18.75], [2.94, 3.84, 19.67], [-3.78, 12.9, 19.69], [4.5, 6.74, 19.65], [-5.98, 9.16, 19.58], [2.07, 5.33, 19.66], [-4.89, 8.23, 19.64], [-7.05, 10.1, 19.61], [2.97, 6.55, 20.54], [-4.81, 11.69, 20.65], [-4.21, 8.69, 21.01], [-7.77, 9.57, 20.9], [-4.81, 13.4, 21.12], [2.92, 4.88, 21.14], [-7.77, 7.8, 21.47], [-4.21, 10.42, 21.77], [5.83, 7.63, 22.39], [-6.77, 9.06, 22.24], [1.56, 2.95, 22.28], [0.88, 5.14, 23.1], [-5.17, 9.05, 22.25], [2.07, 4.42, 22.4], [-4.05, 13.89, 22.39], [-4.08, 10.88, 23.58], [-7.73, 7.92, 23.24], [-7.71, 9.59, 23.61], [-5.04, 8.75, 23.79], [-2.04, 4.87, 7.15], [-0.63, 5.7, 7.14], [-0.63, 4.17, 7.68], [-2.03, 6.41, 7.69], [-2.15, 3.76, 8.45], [0.46, 5.27, 8.46], [-0.48, 6.82, 8.44], [-1.74, 1.48, 8.2], [-2.98, 5.3, 8.48], [5.14, 8.23, 8.57], [-2.77, 2.39, 8.56], [-2.07, 6.59, 9.4], [-0.58, 4.01, 9.4], [0.04, 1.02, 9.81], [2.36, 9.57, 9.82], [-0.56, 5.76, 9.89], [-2.08, 4.85, 9.9], [2.35, 7.86, 10.36], [0.04, 2.72, 10.37], [0.83, 7.67, 11.26], [3.37, 9.08, 11.26], [-3.47, 2.93, 11.26], [-3.87, 5.32, 11.31], [-0.86, 1.5, 11.27], [-2.79, 4.38, 11.26], [0.1, 6.26, 11.26], [0.03, 2.73, 12.16], [2.36, 7.86, 12.17], [-2.07, 4.85, 12.62], [-0.57, 5.76, 12.63], [2.37, 9.59, 12.68], [0.04, 1.02, 12.7], [-0.58, 4.02, 13.15], [-2.08, 6.57, 13.16], [-2.11, 3.83, 14.06], [0.43, 5.25, 14.06], [-0.54, 6.77, 14.06], [-1.78, 1.49, 14.06], [-2.96, 5.34, 14.06], [5.18, 8.22, 14.06], [-2.85, 2.44, 14.06], [-2.08, 6.57, 14.96], [-0.58, 4.02, 14.96], [0.04, 1.02, 15.42], [2.37, 9.59, 15.43], [-0.57, 5.76, 15.48], [-2.07, 4.85, 15.49], [2.36, 7.86, 15.94], [0.03, 2.73, 15.95], [0.83, 7.66, 16.85], [3.36, 9.08, 16.85], [-3.47, 2.94, 16.85], [-3.89, 5.32, 16.85], [-0.86, 1.51, 16.85], [-2.8, 4.39, 16.85], [0.09, 6.27, 16.85], [0.03, 2.73, 17.75], [2.36, 7.86, 17.76], [-2.07, 4.85, 18.21], [-0.57, 5.76, 18.22], [2.37, 9.59, 18.27], [0.04, 1.02, 18.29], [-0.58, 4.02, 18.74], [-2.08, 6.57, 18.75], [-2.11, 3.84, 19.62], [0.44, 5.27, 19.67], [-0.53, 6.77, 19.65], [-1.76, 1.47, 19.57], [-2.97, 5.33, 19.62], [5.17, 8.18, 19.6], [-2.82, 2.44, 19.61], [-2.08, 6.56, 20.5], [-0.59, 4.04, 20.52], [-0.0, 0.99, 20.93], [2.38, 9.58, 20.95], [-0.58, 5.76, 21.09], [-2.05, 4.86, 21.03], [2.35, 7.84, 21.5], [-0.0, 2.72, 21.42], [0.81, 7.6, 22.42], [3.37, 9.11, 22.36], [-3.45, 3.0, 22.35], [-3.56, 5.43, 23.07], [-0.89, 1.48, 22.32], [-2.81, 4.42, 22.29], [-0.02, 6.24, 22.51], [0.02, 2.72, 23.16], [2.37, 7.95, 23.31], [2.44, 9.71, 23.73], [0.01, 1.1, 23.71], [-7.55, 6.44, 36.06], [-7.74, 7.94, 33.9], [-6.29, 7.44, 31.73], [-7.54, 6.51, 29.5], [-7.72, 8.05, 27.39], [-6.39, 7.68, 24.99], [0.07, 0.79, 36.06], [-0.12, 2.3, 33.9], [1.33, 1.79, 31.73], [0.06, 0.85, 29.55], [-0.21, 2.38, 27.5], [1.39, 2.23, 25.56], [-1.57, 2.81, 36.06], [-1.76, 4.31, 33.9], [-0.31, 3.81, 31.73], [-1.58, 2.92, 29.6], [-1.74, 4.41, 27.26], [-0.26, 4.03, 24.74], [-3.21, 4.82, 36.06], [-3.4, 6.33, 33.9], [-1.95, 5.83, 31.73], [-3.21, 4.92, 29.49], [-3.39, 6.39, 27.13], [-1.69, 6.03, 24.06], [-2.73, 11.68, 36.06], [-2.92, 13.19, 33.9], [-1.47, 12.69, 31.73], [-2.71, 11.79, 29.55], [-2.91, 13.28, 27.24], [-1.49, 12.87, 24.5], [-4.37, 13.7, 36.06], [4.69, 7.54, 33.9], [-3.11, 14.7, 31.73], [-4.36, 13.78, 29.47], [4.64, 7.61, 27.3], [-3.11, 14.92, 25.19], [3.24, 8.05, 36.06], [3.05, 9.56, 33.9], [-1.37, 1.39, 31.73], [3.24, 8.12, 29.55], [3.06, 9.69, 27.5], [-1.36, 1.67, 25.27], [1.6, 10.07, 36.06], [-4.46, 3.91, 33.9], [-3.01, 3.41, 31.73], [1.59, 10.17, 29.56], [-4.45, 4.03, 27.28], [-3.0, 3.75, 25.03], [-0.04, 12.09, 36.06], [-6.1, 5.93, 33.9], [-4.65, 5.42, 31.73], [-0.01, 12.2, 29.49], [-6.1, 6.02, 27.16], [-4.84, 5.63, 24.65], [-3.79, 9.26, 36.06], [-3.98, 10.77, 33.9], [-2.53, 10.27, 31.73], [-3.78, 9.34, 29.53], [-3.92, 10.89, 27.41], [-2.52, 10.59, 25.11], [-5.43, 11.28, 36.06], [3.63, 5.12, 33.9], [-4.17, 12.28, 31.73], [-5.38, 11.4, 29.58], [3.65, 5.19, 27.19], [-4.2, 12.57, 24.75], [2.18, 5.63, 36.06], [1.99, 7.14, 33.9], [3.44, 6.63, 31.73], [2.19, 5.69, 29.53], [2.01, 7.16, 27.41], [3.46, 6.86, 24.78], [0.54, 7.65, 36.06], [0.35, 9.16, 33.9], [1.8, 8.65, 31.73], [0.54, 7.72, 29.53], [0.33, 9.27, 27.43], [1.87, 8.79, 25.46], [-1.09, 9.66, 36.06], [-1.29, 11.17, 33.9], [0.17, 10.67, 31.73], [-1.1, 9.76, 29.53], [-1.27, 11.29, 27.35], [0.17, 10.89, 25.04], [-4.85, 6.84, 36.06], [-5.04, 8.35, 33.9], [-3.59, 7.85, 31.73], [-4.83, 6.92, 29.46], [-5.01, 8.42, 27.29], [-3.5, 7.92, 24.87], [-6.49, 8.86, 36.06], [-6.68, 10.37, 33.9], [-5.23, 9.86, 31.73], [-6.47, 8.93, 29.55], [-6.54, 10.49, 27.53], [-5.21, 10.17, 25.2], [1.12, 3.21, 36.06], [0.93, 4.72, 33.9], [2.39, 4.21, 31.73], [1.12, 3.3, 29.55], [0.97, 4.72, 27.21], [2.47, 4.45, 24.48], [-0.51, 5.23, 36.06], [-0.71, 6.73, 33.9], [0.75, 6.23, 31.73], [-0.51, 5.3, 29.5], [-0.71, 6.76, 27.31], [0.87, 6.34, 25.2], [-2.15, 7.24, 36.06], [-2.34, 8.75, 33.9], [-0.89, 8.25, 31.73], [-2.16, 7.31, 29.48], [-2.36, 8.82, 27.33], [-0.76, 8.34, 25.22]], "relaxed_positions_A": [[-1.21, 12.54, 7.15], [-5.67, 5.7, 7.14], [0.2, 11.83, 7.68], [-7.07, 6.41, 7.69], [-1.31, 11.43, 8.45], [-4.58, 5.27, 8.46], [-5.52, 6.82, 8.44], [-0.91, 9.14, 8.2], [-2.15, 12.97, 8.48], [0.1, 8.23, 8.57], [-1.94, 10.05, 8.56], [-7.11, 6.59, 9.4], [0.25, 11.68, 9.4], [0.87, 8.69, 9.81], [-2.68, 9.57, 9.82], [-5.61, 5.76, 9.89], [-1.25, 12.51, 9.9], [-2.69, 7.86, 10.36], [0.87, 10.39, 10.37], [-4.21, 7.67, 11.26], [-1.67, 9.08, 11.26], [-2.64, 10.59, 11.26], [-3.04, 12.98, 11.31], [-0.03, 9.17, 11.27], [-1.96, 12.05, 11.26], [-4.94, 6.26, 11.26], [0.86, 10.4, 12.16], [-2.68, 7.86, 12.17], [-1.24, 12.52, 12.62], [-5.61, 5.76, 12.63], [-2.67, 9.59, 12.68], [0.87, 8.68, 12.7], [0.26, 11.69, 13.15], [-7.12, 6.57, 13.16], [-1.28, 11.5, 14.06], [-4.61, 5.25, 14.06], [-5.58, 6.77, 14.06], [-0.95, 9.15, 14.06], [-2.13, 13.01, 14.06], [0.14, 8.22, 14.06], [-2.02, 10.1, 14.06], [-7.12, 6.57, 14.96], [0.26, 11.69, 14.96], [0.87, 8.68, 15.42], [-2.67, 9.59, 15.43], [-5.61, 5.76, 15.48], [-1.24, 12.52, 15.49], [-2.68, 7.86, 15.94], [0.86, 10.4, 15.95], [-4.21, 7.66, 16.85], [-1.68, 9.08, 16.85], [-2.64, 10.6, 16.85], [-3.06, 12.99, 16.85], [-0.03, 9.17, 16.85], [-1.97, 12.06, 16.85], [-4.95, 6.27, 16.85], [0.86, 10.4, 17.75], [-2.68, 7.86, 17.76], [-1.24, 12.52, 18.21], [-5.61, 5.76, 18.22], [-2.67, 9.59, 18.27], [0.87, 8.68, 18.29], [0.26, 11.69, 18.74], [-7.12, 6.57, 18.75], [-1.27, 11.51, 19.67], [-4.61, 5.26, 19.68], [-5.57, 6.77, 19.69], [-0.97, 9.17, 19.64], [-2.12, 13.0, 19.67], [0.13, 8.24, 19.62], [-2.04, 10.11, 19.67], [-7.1, 6.54, 20.56], [0.27, 11.7, 20.58], [0.88, 8.68, 20.96], [-2.72, 9.63, 21.05], [-5.56, 5.75, 21.19], [-1.19, 12.51, 21.15], [-2.7, 7.86, 21.54], [0.86, 10.4, 21.56], [-4.23, 7.67, 22.57], [-1.65, 9.06, 22.32], [-2.58, 10.64, 22.59], [-3.01, 13.01, 22.87], [-0.04, 9.13, 22.3], [-1.95, 12.07, 22.44], [-4.79, 6.22, 22.55], [0.85, 10.29, 23.38], [-2.5, 7.77, 23.28], [-2.26, 9.4, 23.89], [0.44, 8.47, 23.73], [3.0, 4.87, 7.15], [-4.84, 13.37, 7.14], [-4.84, 11.83, 7.68], [3.01, 6.41, 7.69], [-6.36, 11.43, 8.45], [-3.75, 12.94, 8.46], [4.56, 6.82, 8.44], [-5.95, 9.14, 8.2], [2.06, 5.3, 8.48], [-4.94, 8.23, 8.57], [-6.98, 10.05, 8.56], [2.97, 6.59, 9.4], [-4.79, 11.68, 9.4], [-4.17, 8.69, 9.81], [-7.72, 9.57, 9.82], [-4.78, 13.43, 9.89], [2.96, 4.85, 9.9], [-7.73, 7.86, 10.36], [-4.17, 10.39, 10.37], [-0.0, 0.01, 11.26], [-6.71, 9.08, 11.26], [1.57, 2.93, 11.26], [1.17, 5.32, 11.31], [-5.07, 9.17, 11.27], [2.25, 4.38, 11.26], [-4.11, 13.93, 11.26], [-4.18, 10.4, 12.16], [-7.72, 7.86, 12.17], [2.97, 4.85, 12.62], [-4.78, 13.42, 12.63], [-7.72, 9.59, 12.68], [-4.17, 8.68, 12.7], [-4.79, 11.69, 13.15], [2.97, 6.57, 13.16], [-6.32, 11.5, 14.06], [-3.78, 12.92, 14.06], [4.5, 6.77, 14.06], [-5.99, 9.15, 14.06], [2.08, 5.34, 14.06], [-4.9, 8.22, 14.06], [-7.06, 10.1, 14.06], [2.97, 6.57, 14.96], [-4.79, 11.69, 14.96], [-4.17, 8.68, 15.42], [-7.72, 9.59, 15.43], [-4.78, 13.42, 15.48], [2.97, 4.85, 15.49], [-7.72, 7.86, 15.94], [-4.18, 10.4, 15.95], [-3.38, 15.33, 16.85], [-6.72, 9.08, 16.85], [1.57, 2.94, 16.85], [1.15, 5.32, 16.85], [-5.07, 9.17, 16.85], [2.24, 4.39, 16.85], [-4.12, 13.93, 16.85], [-4.18, 10.4, 17.75], [-7.72, 7.86, 17.76], [2.97, 4.85, 18.21], [-4.78, 13.42, 18.22], [-7.72, 9.59, 18.27], [-4.17, 8.68, 18.29], [-4.79, 11.69, 18.74], [2.97, 6.57, 18.75], [2.93, 3.85, 19.67], [-3.79, 12.91, 19.69], [4.49, 6.75, 19.65], [-5.99, 9.16, 19.61], [2.07, 5.35, 19.66], [-4.89, 8.23, 19.64], [-7.05, 10.11, 19.6], [2.97, 6.57, 20.55], [-4.82, 11.69, 20.61], [-4.21, 8.69, 21.02], [-7.77, 9.58, 20.9], [-4.81, 13.4, 21.11], [2.92, 4.88, 21.16], [-7.78, 7.8, 21.46], [-4.23, 10.44, 21.7], [5.78, 7.62, 22.36], [-6.78, 9.05, 22.23], [1.58, 2.94, 22.31], [0.88, 5.11, 23.11], [-5.19, 9.08, 22.23], [2.12, 4.4, 22.44], [-4.1, 13.89, 22.41], [-4.19, 10.97, 23.52], [-7.79, 7.87, 23.24], [-7.7, 9.52, 23.63], [-5.13, 8.99, 23.78], [-2.04, 4.87, 7.15], [-0.63, 5.7, 7.14], [-0.63, 4.17, 7.68], [-2.03, 6.41, 7.69], [-2.15, 3.76, 8.45], [0.46, 5.27, 8.46], [-0.48, 6.82, 8.44], [-1.74, 1.48, 8.2], [-2.98, 5.3, 8.48], [5.14, 8.23, 8.57], [-2.77, 2.39, 8.56], [-2.07, 6.59, 9.4], [-0.58, 4.01, 9.4], [0.04, 1.02, 9.81], [2.36, 9.57, 9.82], [-0.56, 5.76, 9.89], [-2.08, 4.85, 9.9], [2.35, 7.86, 10.36], [0.04, 2.72, 10.37], [0.83, 7.67, 11.26], [3.37, 9.08, 11.26], [-3.47, 2.93, 11.26], [-3.87, 5.32, 11.31], [-0.86, 1.5, 11.27], [-2.79, 4.38, 11.26], [0.1, 6.26, 11.26], [0.03, 2.73, 12.16], [2.36, 7.86, 12.17], [-2.07, 4.85, 12.62], [-0.57, 5.76, 12.63], [2.37, 9.59, 12.68], [0.04, 1.02, 12.7], [-0.58, 4.02, 13.15], [-2.08, 6.57, 13.16], [-2.11, 3.83, 14.06], [0.43, 5.25, 14.06], [-0.54, 6.77, 14.06], [-1.78, 1.49, 14.06], [-2.96, 5.34, 14.06], [5.18, 8.22, 14.06], [-2.85, 2.44, 14.06], [-2.08, 6.57, 14.96], [-0.58, 4.02, 14.96], [0.04, 1.02, 15.42], [2.37, 9.59, 15.43], [-0.57, 5.76, 15.48], [-2.07, 4.85, 15.49], [2.36, 7.86, 15.94], [0.03, 2.73, 15.95], [0.83, 7.66, 16.85], [3.36, 9.08, 16.85], [-3.47, 2.94, 16.85], [-3.89, 5.32, 16.85], [-0.86, 1.51, 16.85], [-2.8, 4.39, 16.85], [0.09, 6.27, 16.85], [0.03, 2.73, 17.75], [2.36, 7.86, 17.76], [-2.07, 4.85, 18.21], [-0.57, 5.76, 18.22], [2.37, 9.59, 18.27], [0.04, 1.02, 18.29], [-0.58, 4.02, 18.74], [-2.08, 6.57, 18.75], [-2.11, 3.84, 19.63], [0.43, 5.26, 19.65], [-0.55, 6.78, 19.64], [-1.81, 1.48, 19.59], [-2.96, 5.34, 19.65], [5.14, 8.21, 19.59], [-2.85, 2.45, 19.63], [-2.08, 6.57, 20.54], [-0.59, 4.03, 20.53], [0.01, 0.99, 20.91], [2.35, 9.61, 20.97], [-0.59, 5.75, 21.06], [-2.06, 4.85, 21.09], [2.38, 7.87, 21.52], [0.01, 2.73, 21.45], [0.89, 7.57, 22.36], [3.4, 9.12, 22.3], [-3.47, 2.99, 22.39], [-3.55, 5.46, 23.17], [-0.87, 1.49, 22.26], [-2.88, 4.42, 22.35], [0.24, 6.18, 22.3], [0.03, 2.75, 23.23], [2.4, 7.97, 23.36], [2.91, 9.77, 23.81], [-0.05, 1.09, 23.68], [-7.72, 6.76, 36.05], [-7.91, 8.27, 33.89], [-6.46, 7.77, 31.72], [-7.7, 6.85, 29.51], [-7.91, 8.38, 27.38], [-6.53, 7.98, 25.03], [-0.11, 1.12, 36.05], [-0.3, 2.62, 33.89], [1.15, 2.12, 31.72], [-0.11, 1.19, 29.54], [-0.36, 2.72, 27.47], [1.21, 2.54, 25.47], [-1.75, 3.13, 36.05], [-1.94, 4.64, 33.89], [-0.49, 4.14, 31.72], [-1.75, 3.24, 29.57], [-1.91, 4.73, 27.2], [-0.48, 4.26, 24.59], [-3.39, 5.15, 36.05], [-3.58, 6.66, 33.89], [-2.13, 6.16, 31.72], [-3.39, 5.24, 29.47], [-3.56, 6.74, 27.22], [-2.11, 6.28, 24.69], [-2.91, 12.01, 36.05], [-3.1, 13.52, 33.89], [-1.65, 13.02, 31.72], [-2.89, 12.1, 29.55], [-3.08, 13.58, 27.32], [-1.59, 13.17, 24.46], [-4.55, 14.03, 36.05], [4.51, 7.87, 33.89], [-3.29, 15.03, 31.72], [-4.54, 14.11, 29.49], [4.49, 7.93, 27.32], [-3.28, 15.06, 25.23], [3.06, 8.38, 36.05], [2.87, 9.89, 33.89], [-1.55, 1.72, 31.72], [3.07, 8.46, 29.5], [2.89, 10.01, 27.38], [-1.42, 1.86, 25.21], [1.43, 10.4, 36.05], [-4.64, 4.24, 33.89], [-3.19, 3.73, 31.72], [1.43, 10.5, 29.53], [-4.61, 4.36, 27.24], [-3.14, 3.91, 24.98], [-0.21, 12.41, 36.05], [-6.28, 6.26, 33.89], [-4.82, 5.75, 31.72], [-0.19, 12.53, 29.48], [-6.27, 6.34, 27.15], [-4.92, 5.91, 24.75], [-3.97, 9.59, 36.05], [-4.16, 11.1, 33.89], [-2.71, 10.59, 31.72], [-3.96, 9.67, 29.54], [-4.11, 11.21, 27.38], [-2.68, 10.9, 25.14], [-5.61, 11.61, 36.05], [3.45, 5.45, 33.89], [-4.35, 12.61, 31.72], [-5.58, 11.72, 29.55], [3.48, 5.49, 27.17], [-4.39, 12.85, 24.47], [2.01, 5.96, 36.05], [1.82, 7.47, 33.89], [3.27, 6.96, 31.72], [2.01, 6.03, 29.48], [1.83, 7.52, 27.3], [3.29, 7.1, 25.01], [0.37, 7.98, 36.05], [0.18, 9.48, 33.89], [1.63, 8.98, 31.72], [0.39, 8.06, 29.49], [0.18, 9.62, 27.38], [1.63, 9.12, 25.22], [-1.27, 9.99, 36.05], [-1.46, 11.5, 33.89], [-0.01, 11.0, 31.72], [-1.26, 10.09, 29.53], [-1.45, 11.61, 27.35], [-0.01, 11.21, 24.99], [-5.03, 7.17, 36.05], [-5.22, 8.68, 33.89], [-3.77, 8.17, 31.72], [-5.0, 7.25, 29.46], [-5.2, 8.77, 27.3], [-3.7, 8.29, 25.0], [-6.67, 9.19, 36.05], [-6.86, 10.69, 33.89], [-5.4, 10.19, 31.72], [-6.65, 9.26, 29.54], [-6.76, 10.8, 27.48], [-5.36, 10.46, 25.16], [0.95, 3.54, 36.05], [0.76, 5.04, 33.89], [2.21, 4.54, 31.72], [0.96, 3.64, 29.55], [0.77, 5.08, 27.21], [2.31, 4.76, 24.61], [-0.69, 5.55, 36.05], [-0.88, 7.06, 33.89], [0.57, 6.56, 31.72], [-0.68, 5.63, 29.48], [-0.88, 7.11, 27.33], [0.56, 6.63, 25.04], [-2.33, 7.57, 36.05], [-2.52, 9.08, 33.89], [-1.07, 8.58, 31.72], [-2.32, 7.65, 29.49], [-2.53, 9.18, 27.36], [-0.98, 8.67, 25.27]], "largest_force_eV_per_A": 0.071}, "notes_on_the_results": {"warnings": ["Alone, the slab of B₄C has states deep in its gap, as a face that isn't fully reconstructed does. Its bare levels, the dipole and the work may therefore be far from a real surface's, and so may the line-up where the crystals hardly bond.", "Alone, the slab of B₄C has rearranged, moving an atom of B by 2.1 Å. Its bare levels are that slab's, and the work is measured against it.", "The method joins the film to the table's slab again only where under 0.5 J/m² of work is left, so this joined cell is the search's own, and may not be the lowest. A lower one would have a higher work, and could have another line-up and dipole.", "The comparison with measurements had each search's own bare slabs and joined cell, so it doesn't test a work that is found this way."]}, "run_times": ["structure search with the learned potential PET-MAD and D3 (384 atoms): 2,025 s on 16 vCPUs (AMD EPYC).", "r²SCAN+rVV10 potentials and edges of a bulk crystal in our DFT code (15 atoms): 5 s on 16 vCPUs (AMD EPYC).", "HSE06 band edges of a bulk crystal in our DFT code (15 atoms): 6 s on 16 vCPUs (AMD EPYC).", "r²SCAN+rVV10 relaxation of a slab in our DFT code, 5 runs (114 to 384 atoms): 105 to 3,203 s each on 16 vCPUs (AMD EPYC).", "r²SCAN+rVV10 single point of a slab in our DFT code, 2 runs (384 atoms): 635 to 648 s each on 60 vCPUs (AMD EPYC, Intel Xeon).", "r²SCAN+rVV10 single point of a slab in our DFT code, 3 runs (114 to 270 atoms): 189 to 205 s each on 16 vCPUs (AMD EPYC).", "r²SCAN+rVV10 single point of the table's slab in our DFT code (270 atoms): 288 s on 16 vCPUs (AMD EPYC).", "HSE06 band edges of B₄C, at listed points and over the zone, in our DFT code (15 atoms): 14 s on 16 vCPUs (AMD EPYC)."]}